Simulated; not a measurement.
{"material": "I4/m Nb₄N₅(001) on Fd-3m C(100)", "family": "metals on semiconductors and insulators", "design": {"substrate": "C", "film": "Nb4N5", "fit": 1}, "method": "One abrupt interface between two stoichiometric slabs in vacuum, at 0 K, with the film strained to the substrate. Indices are on the axes of each space group's standard setting. Each crystal was relaxed beforehand in r²SCAN+rVV10 in VASP. The learned potential PET-MAD ranked its faces and endings, and with D3 chose the arrangement, and but for magnetic metals and some other magnets set the film's thinning and inner displacements and each slab's far face, which DFT holds as they are. r²SCAN+rVV10 in our DFT code (PAW, 480 eV, dipole correction) relaxed up to 6 Å on each side of the interface, and the same atoms of each slab alone, for up to three pairs of endings. The values are those of the pair with the highest work of separation less the cost of its two cuts, which is the potential's less what the bare slabs gain in DFT. Band edges are those of the unstrained bulk crystals in HSE06, plus any spin–orbit shift from r²SCAN in VASP, lined up by the atoms' potentials in each slab's middle, and followed to the interface along any field there.", "check_against_measurements": {"summary": "The barriers were compared with published measurements on 249 pairs, whatever face was measured and with a pair's two barriers related by its measured gap, and were 0.45 eV off for electrons and 0.53 for holes (root mean square), with the largest misses on wide gaps. Their differences between two substrates under one metal beat predicting none, though for electrons only narrowly without the gaps of over 5 eV, but those between two metals on one substrate didn't: they were 0.44 eV off against 0.38, though 70% of those measured at 0.2 eV or more had the right sign. The works were compared with those of 62 pairs, mostly from liquid drops on ceramics or glass and then raised by 28% (the median by which the solid metals' calculated surface energies exceed their liquids' measured surface tensions), and were 0.76 J/m² too high on average, most of all on nitrides, SiC and diamond, and their differences were worse than predicting none (1.04 against 0.54 J/m²). The dipole is unchecked. Where two metals' barriers were calculated to differ by 0.65 eV or more, the measured difference was typically a third of that, so a ranking of metals is the calculation's, and may not hold in real contacts. The 25 electron barriers that were calculated at 0.6 eV or less, with 1.5 eV or more for holes, were 0.5 eV too low on average. About a fifth of the library was added after this comparison: most of its magnets, ordered alloys and semimetals, every crystal of over 24 atoms, and those with Pr, Nd or a noble gas. Eleven electron barriers with those metals, seven of them Cr's, were then 0.77 eV off, or 0.43 without Cr on BN, which was 2.2 eV too low. Three more were stopped unfinished.", "properties": {"electron barrier": {"bar": "missed, with an error in a change of substrate of 0.63 eV, against a bar of 0.40 and 1.31 for predicting no change", "least_change_taken_as_resolved": "0.65 eV"}, "hole barrier": {"bar": "missed, with an error in a change of substrate of 0.80 eV, against a bar of 0.40 and 1.71 for predicting no change", "least_change_taken_as_resolved": "0.8 eV"}}, "failed": {"a barrier's change between two metals on one substrate": "an error of 0.44 eV, against a bar of 0.40 and 0.38 for predicting no change", "work of separation": "an error in a change of 1.04 J/m², against a bar of 0.45 and 0.54 for predicting no change"}}, "known_limit": "Against measurements of liquid metals on crystals with a gap, this method's works of separation did worse than predicting no change. They are those of ideal, clean faces, and can be many times the measured ones, above all on diamond, SiC and nitrides. Our DFT code often warns that a k-mesh, which is shifted off Γ, lacks the crystal's symmetry. For 107 bulk crystals with that warning, the HSE06 gaps were within 0.1 eV of VASP's. Its effect on the slabs is untested.", "warnings": ["Nothing tests how far the two crystals would react in time, or whether this interface could be grown. Other faces, endings or oxygen contents can give very different values."], "caution": "Some of these results are doubtful; see the notes after them.", "substrate": {"formula": "C", "space_group": "Fd-3m", "lattice_lengths_A": [3.559, 3.559, 3.559], "face": "(100)", "cells_in_the_ending": 1, "outer_planes_before_relaxing": "C, C at 0.9 Å, C at 1.8 Å, C at 2.7 Å", "hse06_gap_eV": 5.3, "r2scan_rvv10_gap_without_spin_orbit_coupling_eV": 4.34, "spin_orbit_coupling_included": false, "bare_ionisation_energy_eV": 6.67, "bare_electron_affinity_eV": 1.37}, "film": {"formula": "Nb4N5", "space_group": "I4/m", "lattice_lengths_A": [6.866, 6.866, 4.275], "face": "(001)", "cells_in_the_ending": 1, "outer_planes_before_relaxing": "Nb₄N₅, Nb₄N₅ at 2.1 Å", "on_the_relaxed_bare_face": "each element's outermost atom lies at a depth of 0.0 Å for N and 0.2 Å for Nb", "note": "The lattice lengths are the unstrained crystal's, and the bare levels the strained film's.", "bare_work_function_eV": 3.16}, "fit": "1 cell of Nb₄N₅(001) on 8 of C(100), with [010] along [001], in 50.7 Å² and 198 atoms; the film is strained by +3.7% and +3.7% in the plane and −1.7% along its normal", "values": {"electron_barrier_eV": 4.2, "hole_barrier_eV": 1.1, "work_of_separation_J_per_m2": 2.19, "shortest_distance_across_A": 1.48, "interface_dipole_eV": -2.41}, "standard_errors": {}, "definitions": {"electron_barrier_eV": "The substrate's conduction edge less the Fermi level.", "hole_barrier_eV": "The Fermi level less the substrate's valence edge.", "work_of_separation_J_per_m2": "The energy to part the interface into two relaxed slabs, with the film still strained.", "shortest_distance_across_A": "The shortest distance between an atom of the substrate and one of the film.", "interface_dipole_eV": "How far joining raises the film's levels against the substrate's, from where a common vacuum level puts them."}, "search": ["the learned potential PET-MAD, with D3's dispersion, relaxed 32 placings, and has a work of separation of 1.91 J/m² for this one", "C ends, before relaxing and in one cell of its face, in C, C at 0.9 Å, C at 1.8 Å, C at 2.7 Å", "Nb₄N₅ ends, before relaxing and in one cell of its face, in Nb₄N₅, Nb₄N₅ at 2.1 Å", "the far face of C, away from the interface, is capped with hydrogen, which the count of atoms includes"], "other_endings": [], "bonding": "shortest distance across 1.48 Å (N–C, the film's atom first); contacts within 1.17 times their covalent radii and 0.7 Å of both atoms' shortest: N–C 2.0 per nm² at 1.48 Å, Nb–C 13.8 per nm² at 2.18–2.77 Å", "structure": {"cell_A": [[5.033, 5.033, 0.0], [-5.033, 5.033, 0.0], [0.0, 0.0, 40.32]], "symbols": "C C C C C C C C C C C C C C C C H H C C C C C C C C C C C C C C C C H H C C C C C C C C C C C C C C C C H H C C C C C C C C C C C C C C C C H H C C C C C C C C C C C C C C C C H H C C C C C C C C C C C C C C C C H H C C C C C C C C C C C C C C C C H H C C C C C C C C C C C C C C C C H H Nb Nb Nb Nb N N N N N Nb Nb Nb Nb N N N N N Nb Nb Nb Nb N N N N N Nb Nb Nb Nb N N N N N Nb Nb Nb Nb N N N N N Nb Nb Nb Nb N N N N N", "substrate_atoms": 144, "positions_from_the_learned_potential_A": [[-2.37, 3.78, 7.74], [2.51, 7.55, 8.58], [-1.26, 2.52, 9.47], [-1.26, 3.77, 10.36], [-2.52, 3.77, 11.25], [-2.52, 2.52, 12.13], [-1.26, 2.52, 13.02], [-1.26, 3.77, 13.91], [-2.52, 3.77, 14.8], [-2.52, 2.52, 15.69], [-1.26, 2.52, 16.58], [-1.25, 3.78, 17.47], [-2.52, 3.79, 18.32], [-2.49, 2.52, 19.16], [-1.33, 2.52, 20.19], [-1.68, 3.81, 20.92], [-2.76, 3.78, 6.72], [-1.36, 3.77, 7.49], [-2.37, 6.29, 7.74], [-2.52, 5.03, 8.58], [-1.26, 5.03, 9.47], [-1.26, 6.29, 10.36], [-2.52, 6.29, 11.25], [-2.52, 5.03, 12.13], [-1.26, 5.03, 13.02], [-1.26, 6.29, 13.91], [-2.52, 6.29, 14.8], [-2.52, 5.03, 15.69], [-1.26, 5.03, 16.58], [-1.24, 6.3, 17.46], [-2.51, 6.3, 18.3], [-2.51, 5.06, 19.16], [-1.34, 5.07, 20.17], [-1.71, 6.33, 20.96], [-2.76, 6.29, 6.72], [-1.36, 6.29, 7.49], [0.15, 1.26, 7.74], [5.03, 5.03, 8.58], [-3.78, 5.03, 9.47], [-3.77, 6.29, 10.36], [-0.0, 1.26, 11.25], [0.0, 0.0, 12.13], [-3.77, 5.03, 13.02], [1.26, 1.26, 13.91], [0.0, 1.26, 14.8], [0.0, 0.0, 15.69], [-3.77, 5.03, 16.58], [1.25, 1.26, 17.47], [-0.01, 1.26, 18.42], [5.02, 5.02, 19.34], [-3.68, 5.04, 20.14], [-3.37, 6.3, 20.97], [-0.25, 1.26, 6.72], [1.15, 1.26, 7.49], [0.15, 3.78, 7.74], [-0.01, 2.52, 8.58], [1.26, 2.52, 9.47], [1.26, 3.77, 10.36], [-0.0, 3.77, 11.25], [0.0, 2.52, 12.13], [1.26, 2.52, 13.02], [1.26, 3.77, 13.91], [0.0, 3.77, 14.8], [0.0, 2.52, 15.69], [1.26, 2.52, 16.58], [1.25, 3.77, 17.47], [-0.01, 3.78, 18.42], [-0.0, 2.51, 19.34], [1.34, 2.53, 20.12], [1.64, 3.76, 20.97], [-0.25, 3.78, 6.72], [1.15, 3.77, 7.49], [0.15, 6.29, 7.74], [-0.01, 5.03, 8.58], [1.26, 5.03, 9.47], [1.26, 6.29, 10.36], [-0.0, 6.29, 11.25], [0.0, 5.03, 12.13], [1.26, 5.03, 13.02], [1.26, 6.29, 13.91], [0.0, 6.29, 14.8], [0.0, 5.03, 15.69], [1.26, 5.03, 16.58], [1.25, 6.29, 17.48], [0.01, 6.3, 18.41], [-0.0, 5.06, 19.34], [1.33, 5.03, 20.17], [1.79, 6.28, 20.83], [-0.25, 6.29, 6.72], [1.15, 6.29, 7.49], [0.15, 8.81, 7.74], [-0.01, 7.55, 8.58], [1.26, 7.55, 9.47], [-3.77, 3.77, 10.36], [-0.0, 8.81, 11.25], [0.0, 7.55, 12.13], [1.26, 7.55, 13.02], [-3.77, 3.77, 13.91], [0.0, 8.81, 14.8], [0.0, 7.55, 15.69], [1.26, 7.55, 16.58], [1.25, 8.81, 17.48], [0.0, 8.81, 18.42], [-0.0, 7.56, 19.34], [1.34, 7.55, 20.19], [-3.25, 3.79, 20.93], [-0.25, 8.81, 6.72], [1.15, 8.8, 7.49], [2.66, 3.78, 7.74], [2.51, 2.52, 8.58], [-1.26, 7.55, 9.47], [-1.26, 8.81, 10.36], [2.52, 3.77, 11.25], [2.52, 2.52, 12.13], [-1.26, 7.55, 13.02], [3.77, 3.77, 13.91], [2.52, 3.77, 14.8], [2.52, 2.52, 15.69], [-1.26, 7.55, 16.58], [-1.25, 8.8, 17.46], [2.51, 3.77, 18.3], [2.5, 2.52, 19.15], [-1.36, 7.56, 20.14], [3.29, 3.75, 20.98], [2.27, 3.78, 6.72], [3.67, 3.77, 7.49], [2.66, 6.29, 7.74], [2.51, 5.03, 8.58], [3.77, 5.03, 9.47], [-1.26, 1.26, 10.36], [2.52, 6.29, 11.25], [2.52, 5.03, 12.13], [3.77, 5.03, 13.02], [-1.26, 1.26, 13.91], [2.52, 6.29, 14.8], [2.52, 5.03, 15.69], [3.77, 5.03, 16.58], [-1.25, 1.26, 17.46], [2.52, 6.28, 18.31], [2.51, 5.01, 19.15], [3.67, 5.01, 20.16], [3.26, 6.26, 20.95], [2.27, 6.29, 6.72], [3.67, 6.29, 7.49], [0.43, 8.48, 33.37], [2.49, 4.1, 33.37], [-0.42, 5.45, 33.36], [-1.74, 2.1, 33.36], [1.45, 6.31, 33.58], [4.34, 5.24, 33.6], [-1.44, 7.35, 33.6], [-2.51, 4.07, 33.52], [0.42, 3.51, 33.51], [0.55, 3.12, 31.44], [-2.67, 4.44, 31.45], [4.6, 5.4, 31.43], [-1.69, 7.2, 31.42], [-3.58, 6.3, 31.42], [-0.58, 5.26, 31.44], [-1.54, 2.3, 31.44], [2.5, 4.24, 31.43], [0.41, 8.35, 31.43], [0.57, 8.23, 29.33], [2.34, 4.38, 29.33], [-0.47, 5.41, 29.31], [-1.65, 2.15, 29.31], [1.45, 6.3, 29.31], [4.4, 5.2, 29.32], [-1.49, 7.4, 29.32], [-2.47, 4.2, 29.33], [0.34, 3.36, 29.33], [0.57, 3.17, 27.24], [-2.71, 4.42, 27.23], [4.57, 5.42, 27.22], [-1.68, 7.17, 27.22], [-3.59, 6.31, 27.25], [-0.63, 5.2, 27.25], [-1.49, 2.39, 27.27], [2.58, 4.17, 27.26], [0.34, 8.41, 27.24], [0.56, 8.18, 25.2], [2.32, 4.49, 25.22], [-0.45, 5.39, 25.19], [-1.73, 2.2, 25.23], [1.42, 6.33, 25.24], [4.37, 5.3, 25.03], [-1.44, 7.33, 25.07], [-2.55, 4.26, 25.13], [0.41, 3.34, 25.11], [0.46, 3.49, 22.98], [-2.53, 4.0, 22.96], [4.32, 5.39, 22.91], [-1.28, 7.42, 22.88], [1.03, 1.3, 22.31], [-0.67, 5.19, 23.14], [-1.42, 2.38, 23.2], [2.5, 4.02, 23.32], [0.36, 8.47, 23.12]], "relaxed_positions_A": [[-2.37, 3.78, 7.74], [2.51, 7.55, 8.58], [-1.26, 2.52, 9.47], [-1.26, 3.77, 10.36], [-2.52, 3.77, 11.25], [-2.52, 2.52, 12.13], [-1.26, 2.52, 13.02], [-1.26, 3.77, 13.91], [-2.52, 3.77, 14.8], [-2.52, 2.52, 15.69], [-1.26, 2.52, 16.58], [-1.25, 3.78, 17.47], [-2.52, 3.79, 18.32], [-2.49, 2.52, 19.15], [-1.33, 2.52, 20.18], [-1.69, 3.81, 20.93], [-2.76, 3.78, 6.72], [-1.36, 3.77, 7.49], [-2.37, 6.29, 7.74], [-2.52, 5.03, 8.58], [-1.26, 5.03, 9.47], [-1.26, 6.29, 10.36], [-2.52, 6.29, 11.25], [-2.52, 5.03, 12.13], [-1.26, 5.03, 13.02], [-1.26, 6.29, 13.91], [-2.52, 6.29, 14.8], [-2.52, 5.03, 15.69], [-1.26, 5.03, 16.58], [-1.25, 6.29, 17.47], [-2.52, 6.3, 18.3], [-2.51, 5.07, 19.16], [-1.34, 5.07, 20.17], [-1.71, 6.34, 20.98], [-2.76, 6.29, 6.72], [-1.36, 6.29, 7.49], [0.15, 1.26, 7.74], [5.03, 5.03, 8.58], [-3.78, 5.03, 9.47], [-3.77, 6.29, 10.36], [-0.0, 1.26, 11.25], [0.0, 0.0, 12.13], [-3.77, 5.03, 13.02], [1.26, 1.26, 13.91], [0.0, 1.26, 14.8], [0.0, 0.0, 15.69], [-3.77, 5.03, 16.58], [1.24, 1.26, 17.47], [-0.0, 1.25, 18.42], [5.03, 5.03, 19.36], [-3.67, 5.04, 20.16], [-3.37, 6.31, 20.99], [-0.25, 1.26, 6.72], [1.15, 1.26, 7.49], [0.15, 3.78, 7.74], [-0.01, 2.52, 8.58], [1.26, 2.52, 9.47], [1.26, 3.77, 10.36], [-0.0, 3.77, 11.25], [0.0, 2.52, 12.13], [1.26, 2.52, 13.02], [1.26, 3.77, 13.91], [0.0, 3.77, 14.8], [0.0, 2.52, 15.69], [1.26, 2.52, 16.58], [1.24, 3.78, 17.47], [-0.01, 3.77, 18.42], [0.0, 2.51, 19.35], [1.34, 2.52, 20.13], [1.68, 3.74, 20.99], [-0.25, 3.78, 6.72], [1.15, 3.77, 7.49], [0.15, 6.29, 7.74], [-0.01, 5.03, 8.58], [1.26, 5.03, 9.47], [1.26, 6.29, 10.36], [-0.0, 6.29, 11.25], [0.0, 5.03, 12.13], [1.26, 5.03, 13.02], [1.26, 6.29, 13.91], [0.0, 6.29, 14.8], [0.0, 5.03, 15.69], [1.26, 5.03, 16.58], [1.25, 6.29, 17.47], [0.01, 6.3, 18.42], [-0.0, 5.04, 19.35], [1.33, 5.02, 20.18], [1.83, 6.28, 20.79], [-0.25, 6.29, 6.72], [1.15, 6.29, 7.49], [0.15, 8.81, 7.74], [-0.01, 7.55, 8.58], [1.26, 7.55, 9.47], [-3.77, 3.77, 10.36], [-0.0, 8.81, 11.25], [0.0, 7.55, 12.13], [1.26, 7.55, 13.02], [-3.77, 3.77, 13.91], [0.0, 8.81, 14.8], [0.0, 7.55, 15.69], [1.26, 7.55, 16.58], [1.25, 8.81, 17.47], [0.0, 8.81, 18.42], [-0.0, 7.55, 19.35], [1.34, 7.56, 20.2], [-3.25, 3.79, 20.93], [-0.25, 8.81, 6.72], [1.15, 8.8, 7.49], [2.66, 3.78, 7.74], [2.51, 2.52, 8.58], [-1.26, 7.55, 9.47], [-1.26, 8.81, 10.36], [2.52, 3.77, 11.25], [2.52, 2.52, 12.13], [-1.26, 7.55, 13.02], [3.77, 3.77, 13.91], [2.52, 3.77, 14.8], [2.52, 2.52, 15.69], [-1.26, 7.55, 16.58], [-1.24, 8.81, 17.47], [2.51, 3.77, 18.29], [2.5, 2.51, 19.13], [-1.37, 7.55, 20.12], [3.32, 3.72, 20.97], [2.27, 3.78, 6.72], [3.67, 3.77, 7.49], [2.66, 6.29, 7.74], [2.51, 5.03, 8.58], [3.77, 5.03, 9.47], [-1.26, 1.26, 10.36], [2.52, 6.29, 11.25], [2.52, 5.03, 12.13], [3.77, 5.03, 13.02], [-1.26, 1.26, 13.91], [2.52, 6.29, 14.8], [2.52, 5.03, 15.69], [3.77, 5.03, 16.58], [-1.24, 1.26, 17.47], [2.52, 6.29, 18.31], [2.53, 5.01, 19.15], [3.68, 5.0, 20.17], [3.28, 6.27, 20.94], [2.27, 6.29, 6.72], [3.67, 6.29, 7.49], [0.47, 8.57, 33.48], [2.53, 4.19, 33.48], [-0.39, 5.55, 33.47], [-1.7, 2.2, 33.48], [1.48, 6.41, 33.69], [4.37, 5.34, 33.71], [-1.4, 7.45, 33.71], [-2.48, 4.16, 33.63], [0.45, 3.61, 33.62], [0.59, 3.22, 31.56], [-2.64, 4.54, 31.56], [4.64, 5.49, 31.54], [-1.66, 7.29, 31.54], [-3.54, 6.39, 31.54], [-0.54, 5.36, 31.55], [-1.5, 2.4, 31.56], [2.54, 4.34, 31.55], [0.45, 8.45, 31.54], [0.6, 8.33, 29.44], [2.37, 4.48, 29.44], [-0.44, 5.51, 29.42], [-1.62, 2.25, 29.42], [1.49, 6.4, 29.43], [4.43, 5.3, 29.43], [-1.45, 7.5, 29.43], [-2.43, 4.3, 29.45], [0.38, 3.46, 29.45], [0.62, 3.28, 27.28], [-2.73, 4.53, 27.29], [4.61, 5.53, 27.26], [-1.49, 7.3, 27.24], [-3.51, 6.43, 27.3], [-0.6, 5.3, 27.36], [-1.45, 2.48, 27.39], [2.62, 4.29, 27.37], [0.4, 8.49, 27.35], [0.57, 8.23, 25.26], [2.31, 4.55, 25.29], [-0.44, 5.48, 25.28], [-1.57, 2.31, 25.31], [1.5, 6.42, 25.31], [4.44, 5.34, 25.17], [-1.45, 7.44, 25.06], [-2.45, 4.34, 25.23], [0.43, 3.37, 25.16], [0.6, 3.69, 23.03], [-2.51, 4.06, 22.97], [4.31, 5.61, 23.07], [-1.22, 7.52, 22.88], [1.03, 1.31, 22.33], [-0.56, 5.26, 23.16], [-1.52, 2.44, 23.2], [2.58, 4.31, 23.31], [0.42, 8.47, 23.15]], "largest_force_eV_per_A": 0.203}, "notes_on_the_results": {"warnings": ["Alone, the slab of C has states deep in its gap, as a face that isn't fully reconstructed does. Its bare levels, the dipole and the work may therefore be far from a real surface's, and so may the line-up where the crystals hardly bond.", "The crystals have begun to react or mix, and the values include that. These atoms have lost at least half of their shortest bonds to their own crystal, and are bonded to the other: 1 N of Nb₄N₅ (from Nb to C)."]}, "run_times": ["structure search with the learned potential PET-MAD and D3 (198 atoms): 694 s on 16 vCPUs (AMD EPYC).", "r²SCAN+rVV10 potentials and edges of a bulk crystal in our DFT code (2 atoms): 7 s on 16 vCPUs (AMD EPYC).", "HSE06 band edges of a bulk crystal in our DFT code (2 atoms): 4 s on 16 vCPUs (AMD EPYC).", "r²SCAN+rVV10 relaxation of a slab in our DFT code, 5 runs (54 to 198 atoms): 133 to 1,450 s each on 16 vCPUs (Intel Xeon).", "r²SCAN+rVV10 single point of a slab in our DFT code, 3 runs (54 to 198 atoms): 112 to 416 s each on 16 vCPUs (Intel Xeon)."]}